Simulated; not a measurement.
{"material": "amorphous Al₆₃Si₃₇ oxynitride with 37% N", "family": "silicate, aluminate and oxynitride glasses", "design": {"Al": 63, "Mg": 0, "Sr": 0, "La": 0, "Y": 0, "Sc": 0, "Ta": 0, "Ti": 0, "nitrogen": 37}, "nominal_atomic_percent": {"Al": 26.01, "Si": 15.28, "O": 36.99, "N": 21.72}, "method": "One small cell of this glass, which a learned potential quenched from the melt. r²SCAN in the DFT code relaxed the atoms without spin, in a cell whose volume the potential had set, and HSE06 was run on the result. A gap lies between a cell's highest filled and lowest empty levels at Γ, so tail and defect states count. The formation energy is from the elements' crystals and O₂ and N₂ molecules, with no correction. The quench is many orders of magnitude faster than any real melt's, and the glass has no hydrogen or pores, so a deposited film may be denser or lighter. This composition may crystallise, unmix or lose nitrogen when it is really melted.", "check_against_measurements": "None of these values has been checked against measurements.", "atoms_in_the_cell": {"Al": 20, "N": 18, "O": 29, "Si": 13}, "shows_crystalline_order": false, "formation_energy_ev_per_atom": -2.269, "r2scan_gap_ev": 3.76, "hse06_gap_ev": 4.661, "relaxation": {"converged": true, "steps": 6, "energy_change_ev": -0.092, "largest_force_left_ev_per_angstrom": 0.03}, "structure_from_the_learned_potential": {"cubic_cell_side_angstrom": 9.784, "positions_angstrom": {"Al": [[3.638, 7.862, 6.731], [5.362, 1.045, 3.37], [0.197, 8.126, 6.769], [7.755, 4.917, 8.727], [0.591, 0.268, 4.442], [7.992, 6.303, 4.595], [0.01, 7.269, 0.335], [9.313, 3.096, 3.61], [7.934, 8.648, 2.724], [2.322, 2.614, 3.131], [7.19, 6.183, 1.427], [5.192, 8.551, 1.583], [8.025, 0.675, 5.464], [0.232, 2.263, 0.662], [7.131, 3.109, 1.249], [8.484, 9.333, 9.382], [1.517, 9.772, 8.627], [4.423, 4.574, 0.694], [2.702, 5.172, 5.252], [2.36, 9.758, 1.883]], "N": [[3.669, 1.315, 2.517], [7.927, 2.166, 6.707], [8.587, 4.459, 4.859], [7.064, 0.37, 8.718], [9.514, 1.094, 9.079], [3.525, 7.985, 2.189], [9.353, 6.834, 5.711], [4.37, 2.873, 9.732], [1.748, 8.626, 0.349], [4.749, 0.098, 0.379], [6.113, 9.103, 3.124], [5.99, 5.454, 8.287], [5.916, 4.092, 5.639], [3.787, 6.215, 9.757], [4.939, 8.159, 7.993], [4.112, 8.426, 5.01], [6.177, 7.403, 0.604], [3.999, 3.465, 7.069]], "O": [[6.387, 6.893, 4.919], [3.899, 5.976, 6.441], [1.347, 6.277, 1.209], [8.793, 9.655, 3.812], [3.329, 3.619, 4.478], [0.93, 3.831, 0.286], [7.716, 2.187, 4.278], [8.926, 4.821, 7.528], [1.958, 8.472, 7.227], [2.375, 1.48, 8.393], [1.352, 1.463, 1.734], [1.804, 9.092, 3.615], [9.395, 8.054, 8.493], [8.524, 5.876, 0.285], [6.216, 4.647, 1.404], [6.021, 1.957, 1.927], [8.721, 2.806, 1.891], [0.896, 1.977, 4.212], [9.685, 9.753, 6.076], [4.756, 1.057, 7.632], [7.999, 6.82, 2.885], [7.604, 3.131, 9.282], [6.696, 9.381, 5.694], [3.108, 4.302, 1.866], [0.975, 4.065, 2.936], [1.324, 4.69, 6.113], [8.771, 8.562, 1.16], [5.017, 1.631, 4.932], [2.419, 6.468, 4.147]], "Si": [[5.431, 9.701, 8.574], [8.023, 1.748, 8.316], [7.453, 3.3, 5.536], [4.536, 3.025, 5.477], [5.26, 6.867, 9.056], [5.068, 4.859, 6.982], [2.743, 7.282, 0.811], [3.013, 7.915, 3.83], [5.817, 8.399, 4.777], [9.61, 5.204, 6.141], [3.789, 2.242, 8.232], [4.572, 1.618, 1.063], [1.545, 4.634, 1.513]]}}, "structure_relaxed_by_dft": {"cubic_cell_side_angstrom": 9.784, "positions_angstrom": {"Al": [[3.649, 7.882, 6.736], [5.395, 1.057, 3.392], [0.19, 8.123, 6.757], [7.751, 4.922, 8.714], [0.586, 0.252, 4.443], [8.002, 6.3, 4.586], [0.032, 7.301, 0.329], [9.315, 3.08, 3.6], [7.941, 8.656, 2.714], [2.328, 2.599, 3.144], [7.2, 6.195, 1.417], [5.186, 8.565, 1.601], [8.007, 0.675, 5.47], [0.265, 2.252, 0.641], [7.14, 3.099, 1.232], [8.473, 9.351, 9.377], [1.499, 9.775, 8.616], [4.425, 4.582, 0.65], [2.705, 5.159, 5.282], [2.375, 9.751, 1.883]], "N": [[3.679, 1.306, 2.55], [7.917, 2.149, 6.699], [8.602, 4.44, 4.841], [7.045, 0.392, 8.737], [9.51, 1.096, 9.07], [3.513, 7.984, 2.191], [9.362, 6.818, 5.705], [4.376, 2.868, 9.734], [1.744, 8.618, 0.338], [4.711, 0.1, 0.388], [6.125, 9.107, 3.128], [5.98, 5.463, 8.311], [5.925, 4.088, 5.675], [3.779, 6.226, 9.743], [4.934, 8.175, 8.005], [4.125, 8.426, 5.014], [6.174, 7.419, 0.62], [3.969, 3.473, 7.067]], "O": [[6.392, 6.877, 4.888], [3.912, 5.989, 6.449], [1.355, 6.269, 1.204], [8.787, 9.682, 3.797], [3.344, 3.62, 4.484], [0.938, 3.832, 0.279], [7.68, 2.182, 4.276], [8.87, 4.788, 7.477], [1.952, 8.467, 7.221], [2.363, 1.478, 8.434], [1.374, 1.448, 1.715], [1.803, 9.081, 3.626], [9.39, 8.071, 8.483], [8.525, 5.901, 0.256], [6.244, 4.651, 1.393], [6.015, 1.966, 1.922], [8.731, 2.787, 1.879], [0.89, 1.964, 4.211], [9.678, 9.748, 6.072], [4.727, 1.067, 7.641], [8.021, 6.825, 2.868], [7.602, 3.141, 9.268], [6.72, 9.339, 5.712], [3.12, 4.311, 1.841], [0.993, 4.035, 2.928], [1.329, 4.673, 6.143], [8.786, 8.584, 1.15], [5.028, 1.63, 4.955], [2.396, 6.479, 4.205]], "Si": [[5.405, 9.721, 8.582], [8.016, 1.755, 8.313], [7.456, 3.297, 5.538], [4.547, 3.024, 5.493], [5.258, 6.885, 9.067], [5.063, 4.866, 7.003], [2.735, 7.278, 0.81], [3.018, 7.904, 3.839], [5.827, 8.385, 4.772], [9.618, 5.192, 6.119], [3.767, 2.251, 8.239], [4.552, 1.622, 1.079], [1.558, 4.619, 1.509]]}}, "run_times": ["a learned potential's quench at 7 K/ps in LAMMPS, 4 melts to a run, 4 runs (402 atoms): 4,889 to 5,188 s each on 4 vCPUs (AMD EPYC).", "a learned potential's quench of 6 small cells in LAMMPS (80 atoms): 281 s on 4 vCPUs (AMD EPYC).", "r²SCAN relaxation, 6 runs (80 to 82 atoms): 16 to 31 s each on 16 vCPUs (AMD EPYC, Intel Xeon).", "r²SCAN single point, 6 runs (80 to 82 atoms): 5 to 14 s each on 16 vCPUs (AMD EPYC, Intel Xeon).", "HSE06 single point, 6 runs (80 to 82 atoms): 11 to 37 s each on 16 vCPUs (AMD EPYC, Intel Xeon)."]}